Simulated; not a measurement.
{"solid": "TiN", "about": "A crystal that was tested as a rival to conductors in their atomic layer deposition. It may be unstable, or no solid at these temperatures. It was relaxed from a database's structure, with no shaking. No other forms were searched, so this needn't be the lowest or the usual one.", "method": "Plane-wave PAW DFT, with no Hubbard U or spin–orbit coupling. rev-vdW-DF2 made the structures, and the other functionals are single points on those. Each energy had a search for lower electronic states, and is extrapolated to no smearing. optB88-vdW is close kin to rev-vdW-DF2, so their agreement shows little, and RPBE has no dispersion, which leaves layered and molecular crystals strained or unbound. Every functional's thermal terms come from rev-vdW-DF2's harmonic phonons (by phonopy), at a fixed volume, with no electronic, magnetic or configurational entropy. Melting, sublimation and other changes of phase are ignored.", "lab_check": "This sort of solid hasn't been checked against measurements here.", "formation_in_eV_an_atom": {"from": "solid Ti and N₂ as an ideal gas at 1 bar", "static_energy": {"rev-vdW-DF2": -1.91, "r²SCAN+rVV10": -2.034, "optB88-vdW": -1.932, "RPBE": -1.518}, "agreement_on_that": "The methods agree on the sign, and range over 0.52 eV an atom, or 28% of their mean.", "enthalpy_at_298_K": {"rev-vdW-DF2": -1.909, "r²SCAN+rVV10": -2.033, "optB88-vdW": -1.931, "RPBE": -1.517}, "free_energy_at_200_°C": {"rev-vdW-DF2": -1.674, "r²SCAN+rVV10": -1.798, "optB88-vdW": -1.696, "RPBE": -1.282}, "free_energy_at_300_°C": {"rev-vdW-DF2": -1.625, "r²SCAN+rVV10": -1.749, "optB88-vdW": -1.647, "RPBE": -1.234}, "free_energy_at_400_°C": {"rev-vdW-DF2": -1.577, "r²SCAN+rVV10": -1.701, "optB88-vdW": -1.599, "RPBE": -1.185}}, "in_rev-vdW-DF2": {"space_group": "Fm-3m (225)", "volume_in_Å³_an_atom": 9.46, "shortest_distances_in_Å": {"N–N": 2.991, "N–Ti": 2.115, "Ti–Ti": 2.991}, "structure": {"cell": {"a_Å": 2.991, "b_Å": 2.991, "c_Å": 2.991, "alpha": 60.0, "beta": 60.0, "gamma": 60.0}, "fractional_positions": "Ti 0.0000 0.0000 0.0000; N 0.5000 0.5000 0.5000"}, "phonons": {"atoms_in_the_supercell": 54, "highest_in_cm⁻¹_with_no_LO–TO_splitting": 606, "zero_point_energy_in_eV_an_atom": 0.073, "entropy_at_298_K_in_J/K_a_mole_of_formula_units": 30.5}}, "run_times": ["rev-vdW-DF2 relaxation of a crystal (2 atoms): 5 s on 16 vCPUs (AMD EPYC).", "rev-vdW-DF2 single point, with a search for lower electronic states (2 atoms): 7 s on 16 vCPUs (AMD EPYC).", "r²SCAN+rVV10 single point, with a search for lower electronic states (2 atoms): 8 s on 16 vCPUs (AMD EPYC).", "optB88-vdW single point, with a search for lower electronic states (2 atoms): 8 s on 16 vCPUs (AMD EPYC).", "RPBE single point, with a search for lower electronic states (2 atoms): 8 s on 16 vCPUs (AMD EPYC).", "rev-vdW-DF2 forces for phonopy's finite displacements, in the DFT code (54 atoms): 29 s on 16 vCPUs (AMD EPYC)."]}